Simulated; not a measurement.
{"property": "segregation of a dopant, solute or vacancy to a planar fault", "host": "AlN", "host_structure": "wurtzite", "fault": "I2 stacking fault on (0 0 0 1)", "guest": "S on a site of N, at a charge of +1", "series": ["Guests on sites of N at the I2 stacking fault on (0 0 0 1) in wurtzite AlN"], "definition": "A segregation energy is that of the cell with the guest at a site, less that with it at the reference, 12.2 Å from the fault's middle. A negative one means that the fault binds the guest. The cell has a uniform background of opposite charge, and no free carriers. The record is for this charge alone, which needn't be the stable one. The fault is polar: in r²SCAN an electron's potential energy steps by −0.576 eV across it, as the height rises towards the cation face. So a positive guest lies 0.576 eV higher anywhere above the fault, until free carriers screen the step. Its energies are shifted to count from the crystal on the other side, with the repeated cell's own field taken out. Every method takes r²SCAN's step, so they agree more than they otherwise would.", "method": "r²SCAN, with plane waves and PAW, in a fixed periodic cell of 240 sites, in which the faults lie 25 Å apart and the guest 10.8 Å from its images. The learned potential PET-MAD, which knows no charge, relaxed 24 starts, with the guest or its neighbours pushed off each site. r²SCAN relaxed every atom, from each ideal site, shaken and without symmetry. The plane waves faded out smoothly about a cutoff of 510 eV, with Gaussian smearing of 0.01 eV, and energies are taken to zero width. The k-mesh was 2×2×1, shifted off Γ. The DFT code's search for lower electronic states ran on each final structure, and included magnetic ones. HSE06 and PBEsol repeated the main sites as single points on r²SCAN's structures, at 480 and 480 eV. The structures were scaled by 1.002 for PBEsol, which brings the pure host to that functional's own volume. There is no spin–orbit coupling, and no vibration or temperature. Neighbours are listed out to 2.30 Å, or to 1.22 times the nearest one's distance if that is more.", "known_errors": "No segregation energy has been checked against a measurement. Wider or longer cells moved ten guests' energies by 0.003 eV (3%) on average, and at most by 0.019. A search with about three times the starts, and harder shakes, changed one of 32 cases drawn at random by over 0.01 eV: an interstitial H, by 0.08. None of those guests had a lone pair.", "segregation_energy_on_the_site_nearest_the_fault's_middle_eV": {"r2SCAN": -0.005, "HSE06": -0.015, "PBEsol": 0.017}, "agreement": "The methods disagree on the sign. They span 0.032, or 259% of their mean size.", "lowest_site_near_the_fault": {"height_ang": -2.81, "segregation_energy_eV": {"r2SCAN": -0.027, "HSE06": -0.03, "PBEsol": -0.012}}, "sites": [{"height_ang": -0.31, "segregation_energy_eV": {"r2SCAN": -0.005, "HSE06": -0.015, "PBEsol": 0.017}, "r2SCAN": {"without_the_guest": {"stacking": "cubic", "neighbours_ang": "3 Al at 1.894, 1 Al at 1.909", "bader_charge_e": -2.49}, "neighbours_ang": "3 Al at 2.209, 1 Al at 2.267", "move_off_the_site_ang": 0.07, "bader_charge_e": -1.74, "gap_on_a_mesh_that_misses_the_band_edges_eV": 4.3}}, {"height_ang": 2.21, "segregation_energy_eV": {"r2SCAN": 0.411, "HSE06": 0.404, "PBEsol": 0.412}, "r2SCAN": {"without_the_guest": {"stacking": "cubic", "neighbours_ang": "3 Al at 1.894, 1 Al at 1.908", "bader_charge_e": -2.5}, "neighbours_ang": "3 Al at 2.210, 1 Al at 2.226", "move_off_the_site_ang": 0.04, "bader_charge_e": -1.75, "gap_on_a_mesh_that_misses_the_band_edges_eV": 4.31}}, {"height_ang": -2.81, "segregation_energy_eV": {"r2SCAN": -0.027, "HSE06": -0.03, "PBEsol": -0.012}, "r2SCAN": {"without_the_guest": {"stacking": "hexagonal", "neighbours_ang": "3 Al at 1.890, 1 Al at 1.896", "bader_charge_e": -2.5}, "neighbours_ang": "3 Al at 2.205, 1 Al at 2.262", "move_off_the_site_ang": 0.05, "bader_charge_e": -1.74, "gap_on_a_mesh_that_misses_the_band_edges_eV": 4.47}}, {"height_ang": 4.71, "segregation_energy_eV": {"r2SCAN": 0.675}, "r2SCAN": {"without_the_guest": {"stacking": "hexagonal", "neighbours_ang": "3 Al at 1.890, 1 Al at 1.896", "bader_charge_e": -2.5}, "neighbours_ang": "3 Al at 2.207, 1 Al at 2.223", "move_off_the_site_ang": 0.02, "bader_charge_e": -1.75, "gap_on_a_mesh_that_misses_the_band_edges_eV": 4.49}}, {"height_ang": -10.29, "segregation_energy_eV": {"r2SCAN": -0.001}, "r2SCAN": {"without_the_guest": {"stacking": "hexagonal", "neighbours_ang": "3 Al at 1.890, 1 Al at 1.896", "bader_charge_e": -2.5}, "neighbours_ang": "3 Al at 2.208, 1 Al at 2.258", "move_off_the_site_ang": 0.07, "bader_charge_e": -1.74, "gap_on_a_mesh_that_misses_the_band_edges_eV": 4.94}}, {"height_ang": 12.18, "role": "the reference", "stands_at_eV": 0.576, "r2SCAN": {"without_the_guest": {"stacking": "hexagonal", "neighbours_ang": "3 Al at 1.890, 1 Al at 1.896", "bader_charge_e": -2.5}, "neighbours_ang": "3 Al at 2.208, 1 Al at 2.258", "move_off_the_site_ang": 0.07, "bader_charge_e": -1.74, "gap_on_a_mesh_that_misses_the_band_edges_eV": 4.88}}], "clean_fault_r2SCAN": {"energy_mJ_per_m2": 210, "expansion_along_the_normal_ang": 0.069, "volume_for_each_site_ang3": 10.44}, "perfect_crystal_r2SCAN": {"space_group": "P6_3mc (186)", "unstrained_cell_to_which_the_indices_refer": {"a_ang": 3.107, "b_ang": 3.107, "c_ang": 4.979, "alpha": 90.0, "beta": 90.0, "gamma": 120.0}, "bulk_modulus_at_fixed_shape_and_sites_GPa": 211, "unstrained_gap_eV": 4.91}, "structures_r2SCAN": {"about": "The atoms are those nearest the guest, in Å from it, with z along the fault's normal.", "cell_ang": [[9.321, -5.382, 0.0], [0.0, 10.763, 0.0], [-1.554, -0.897, 24.964]], "at_a_height_of_-0.31_ang": ["S 0.000 0.000 0.000", "Al 1.794 1.036 0.768", "Al 0.000 -2.071 0.768", "Al -1.794 1.036 0.768", "Al 0.000 0.000 -2.267", "N -1.592 -0.919 -2.502", "N 1.592 -0.919 -2.502", "N 0.000 1.839 -2.502", "N 1.582 2.736 0.061", "N 3.161 0.002 0.061", "N -1.578 -2.738 0.061", "N 1.578 -2.738 0.061", "N -3.161 0.002 0.061", "N -1.582 2.736 0.061", "N 1.582 0.913 2.620", "N 0.000 -1.827 2.619", "N -1.582 0.913 2.620"], "at_the_reference": ["S 0.000 0.000 0.000", "Al -1.794 1.036 0.762", "Al 0.000 -2.072 0.762", "Al 1.794 1.036 0.762", "Al 0.000 0.000 -2.258", "N 1.591 0.919 -2.502", "N 0.000 -1.837 -2.502", "N -1.591 0.919 -2.502", "N 1.586 2.731 0.057", "N 3.158 0.008 0.057", "N 1.572 -2.739 0.057", "N -1.586 2.731 0.057", "N -1.572 -2.739 0.057", "N -3.158 0.008 0.057", "Al 0.000 0.000 3.160", "N -1.580 0.912 2.599", "N 0.000 -1.824 2.599", "N 1.580 0.912 2.599"]}, "run_times": ["r²SCAN relaxation of the perfect crystal, in the DFT code (4 atoms): 10 s on 8 vCPUs (AMD EPYC).", "r²SCAN relaxation of a fault, with single points of it and of the perfect crystal, in the DFT code, 2 runs (20 to 40 atoms): 39 to 118 s each on 16 vCPUs (AMD EPYC).", "a search of a guest's sites and forms on the learned potential PET-MAD (240 atoms): 111 s on 16 vCPUs (Intel Xeon).", "r²SCAN runs of the wide cell without a guest, in the DFT code, 2 runs (240 atoms): 15 to 79 s each on 16 vCPUs (AMD EPYC).", "r²SCAN relaxation and single point of a guest at one site, in the DFT code, 6 runs (240 atoms): 179 to 326 s each on 16 vCPUs (AMD EPYC, Intel Xeon, Intel Xeon 6975P-C).", "HSE06 single points on r²SCAN's structures, in the DFT code (240 atoms): 74 s on one H100.", "PBEsol search for the perfect crystal's volume, in the DFT code (4 atoms): 4 s on 8 vCPUs (AMD EPYC).", "PBEsol single points on r²SCAN's structures, in the DFT code, 4 runs (240 atoms): 103 to 237 s each on 16 vCPUs (Intel Xeon, Intel Xeon 6975P-C)."]}